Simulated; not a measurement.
{"formula": "Ba3Si2", "space_group": "P4_32_12", "property": "band gap", "method": {"name": "HSE06, without phonons or spin–orbit coupling, but for the values that name the coupling", "program": "dft", "known_error": "In our tests on 27 semiconductors to which it gave under 1 eV, HSE06 missed the measured gap by 0.2 eV on average."}, "notes": ["HSE06's band edges were sought on its k-mesh, at points where the ground state's bands lie at or near their edges, and where its own levels pointed to a narrower gap. So a place that symmetry doesn't fix is usually taken from those bands, and is only rough.", "Coordinates of k are in the reciprocal axes of the conventional cell."], "structure": {"cell": {"a": 6.297, "c": 17.064}, "sites": [["Ba", "4a", 0.1681, 0.1681, 0], ["Ba", "8b", 0.0764, 0.3512, 0.388], ["Si", "8b", 0.0756, 0.1445, 0.7929]], "relaxed_in": "r²SCAN", "starting_structure": "a guess, made by putting other elements into another crystal's structure, and relaxing or resizing it with learned potentials"}, "values": {"band_gap_eV": 0.72, "gap_type": "indirect", "valence_top_at": "near k = (0.23, 0.18, 0)", "conduction_bottom_at": "near k = (0.33, 0.33, 0)", "least_direct_gap_eV": 0.77, "least_direct_gap_at": "near k = (0.23, 0.22, 0)", "band_gap_with_spin_orbit_eV": 0.72}, "ground_state": {"method": "r²SCAN", "program": "dft", "energy_above_hull_meV_per_atom": 0, "band_gap_eV": 0.54, "magnetic_order": "none"}, "notes_on_the_results": {"notes": ["At their nearest, the two edges' k-points lie 0.18 Å⁻¹ apart.", "Spin–orbit coupling doesn't change the gap in r²SCAN on this structure, and so is taken not to change HSE06's."]}, "run_times": {"this_property": ["HSE06 single point with band energies (20 atoms, 36 k-points, bands at 6 k-points): 41 s on 32 vCPUs (AMD EPYC).", "r²SCAN+SOC single point with band energies (20 atoms, 32 k-points, with a search for the band edges over many further k-points): 2.4 min on 16 vCPUs (AMD EPYC).", "Together these used 61 vCPU-minutes.", "Of these, the runs added for a study of the band edges with spin–orbit coupling (methods run: r²SCAN+SOC) used 39 vCPU-minutes.", "A calculation may also rest on runs that weren't added for it."]}}